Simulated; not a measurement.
{"reaction": "Ru(cyclo[CHCHCHCHN])(EtCp) + Si(OH)4 → Ru(cyclo[CHCHCHCHN])(OSi(OH)3) + EtCpH", "site": "Si(OH)4 stands for a silanol, in a model with no Si–H. The surface is silica.", "what": "Exchange. It breaks Ru–C and H–O, and makes Ru–O and H–C.", "abbreviations": {"EtCpH": "1-ethylcyclopentadiene, C7H10", "EtCp": "ethylcyclopentadienyl, C7H9"}, "about": "In area-selective deposition, unwanted growth often starts at a few sites or flaws of the surface that should stay bare. This is one first reaction at such a site, of a precursor, a fragment of one, an inhibitor, a co-reactant or a by-product. The second reactant is a small molecule that stands for one site of a surface, and its other groups only cap the bonds that would go on into the solid. It's free in the gas, so it lacks the solid's stiffness, crowding and neighbouring sites, and a cap that bends round and binds can set a value or a trend. Each molecule is taken as a monomer, though some dimerise, as many of Al's do. The entropies and rates are those of two free molecules, so they don't give a chance of sticking to a surface. The reaction was listed by rule, so the same pair may react faster in another way, and its molecules may never have been made. A complex may be held by a cap, and needn't be the lowest. Formulas show which atoms were joined at the start, and no multiple bonds.", "method": {"program": "PySCF 2.15.1, in Gaussian basis sets with density fitting. Elements beyond Kr have scalar-relativistic core potentials, and lighter ones no relativity.", "search": "The learned potential OrbMol-v2 searched each molecule's shapes, conformers and spins. It sought the path from random guesses with the bonds half made, and by drawing the free molecules together, and followed each saddle down on both sides. Isomers of one complex are taken to interconvert freely.", "structures": "The lowest few forms of each molecule and the lowest path's saddles were relaxed in ωB97X-D3(BJ), in def2-TZVP with def2-SVP on C and H. So were that path's intermediates, and the reactants' complex and the deepest one where the potential binds them by over 34 kJ/mol, in one whole spin. That functional also gave the harmonic vibrations (by finite differences), the dipoles, the Mayer bond orders and the Hirshfeld charges, whose free atoms are spherical, spin-restricted Hartree–Fock ones.", "energies": "Single points on those structures in def2-TZVPD, with no counterpoise correction. ωB97M-V is the main method, and each molecule has the spin that is lowest in it. Open shells are unrestricted, and so is a singlet saddle, pair's complex or molecule with a partly filled d shell, where ωB97X-D3(BJ) finds that lower. Those states were tested for stability only in that functional, from which the others start. The d⁰ molecules of Cr, Ru and Os were tested too, unless a doubt says otherwise, but are taken as open shells only where all four functionals prefer that by 8 kJ/mol or more, since exact exchange favours it. Other singlet molecules are restricted and untested. r²SCAN has no exact exchange, and usually puts barriers too low. Spin–orbit coupling is left out, but for the levels of free O, OH and halogen atoms, which are from separate first-order PBE0 runs in our DFT code.", "thermal_terms": "Ideal gases at 1 bar, of rigid rotors with unscaled harmonic vibrations, each in one conformer. The entropy of modes under about 100 cm⁻¹ is damped by Grimme's formula. All the methods share these terms.", "rates": "Transition-state theory from the free reactants over each saddle, with Eckart's tunnelling. That is in series with their meeting, as hard spheres 5 Å across, and with the products' parting, by detailed balance with such a meeting (or for a single product, with its falling apart at kT/h). They're forward rates, in the limit of high pressure, with any complex in a steady state. An error of 10 kJ/mol changes one eightfold at 300 °C. The shared entropies' error can be tenfold too, and isn't in the spread."}, "known_errors": ["Against measurements on small molecules, ωB97M-V missed three of our five marks. Its reaction enthalpies are off by 7 kJ/mol on average (8%) in 27 cases with no transition metal, which passed, and by 20 (24%) in 14 with one, which missed. Its 16 rates of abstraction are off threefold on average, which passed. Its 12 other rates are off twentyfold, and their changes between like cases by 106%, which missed. The worst are its only two of transition metals: Ti(NMe2)4 with NH3 is ten million times too slow, for no known reason, and Fe(CO)4 with H2, which changes spin, 20,000 times too fast. Its 20 activation energies are off by 7 kJ/mol (42%), which missed. In that order CCSD(T), which lacks that Ti case, is off by 6%, 16%, elevenfold, eightfold and 21%. Four more cases have no calculated rate. Nearly all the rates are of silanes and germanes, and none is of Mo, W, Ru, Rh or Ir, nor of an exchange between centres, a silylation, an addition to an oxo or a transfer of O.", "In 47 random cases with a rate, most of them small, a separate search from other random starts gave one over ten times higher in 1 (2%), by 300,000 times, and over ten times lower in 2.", "DFT refines only the potential's lowest saddle for a stage, unless that fails. ", "No site's model was checked against a measurement on a surface. So a small difference between two sites may be chance."], "molecules": {"Ru(cyclo[CHCHCHCHN])(EtCp)": {"spin": "singlet", "reacting_bonds": ["Ru–C 2.16 Å, order 0.53; summed over that group's 5 donor atoms, 2.51"], "charges_e": ["Ru +0.31"], "dipole_D": 1.69, "symmetry_number": 1}, "Si(OH)4": {"spin": "singlet", "reacting_bonds": ["H–O 0.96 Å, order 0.94"], "dipole_D": 0.01, "symmetry_number": 2}, "Ru(cyclo[CHCHCHCHN])(OSi(OH)3)": {"spin": "singlet", "reacting_bonds": ["Ru–O 2.01 Å, order 0.56"], "charges_e": ["Ru +0.39"], "dipole_D": 0.41, "symmetry_number": 1}, "EtCpH": {"spin": "singlet", "reacting_bonds": ["H–C 1.11 Å, order 0.92"], "dipole_D": 0.76, "symmetry_number": 1}}, "reaction_enthalpy_at_298_K_kJ_mol": {"ωB97M-V": 232.0, "PW6B95-D3(BJ)": 233.8, "PBE0-D3(BJ)": 237.1, "r²SCAN-D4": 222.2, "range": "14.9 kJ/mol, 6% of their mean size", "signs": "agree"}, "of_which_zero_point_kJ_mol": -2.0, "reaction_entropy_at_298_K_J_mol_K": 19.7, "ωB97M-V_reaction_free_energy_at_1_bar_kJ_mol": {"100 °C": 225.0, "200 °C": 223.7, "300 °C": 222.5, "400 °C": 221.5}, "paths": [{"whole_spin": "singlet", "tries": 248, "path": "The lowest found. A lower one may exist.", "stages": [{"saddle_between": "the reactants' complex and the products' complex, by descents on the potential, whose saddle is like this one", "imaginary_mode_cm-1": "1269i", "enthalpy_over_the_free_reactants_at_298_K_kJ_mol": {"ωB97M-V": 176.3, "PW6B95-D3(BJ)": 177.3, "PBE0-D3(BJ)": 161.5, "r²SCAN-D4": 138.2, "range": "39.1 kJ/mol, 24% of their mean size", "signs": "agree"}, "of_which_zero_point_kJ_mol": -8.7, "entropy_at_298_K_J_mol_K": -187.9, "parting": ["Ru–C 2.17 Å, order 0.51; summed over that group's 5 donor atoms, 1.38", "H–O 1.27 Å, order 0.33"], "forming": ["Ru–O 2.09 Å, order 0.37", "H–C 1.32 Å, order 0.57"], "charge_on_the_first_reactants_atoms_e": 0.24, "structure_Å": "Ru 0.00 0.00 0.00; C -0.84 4.19 2.09; H -1.47 3.82 1.26; H -0.04 4.81 1.67; H -1.47 4.83 2.72; C -0.28 3.02 2.89; H 0.31 3.39 3.75; H -1.11 2.44 3.33; C 0.59 2.07 2.12; C 1.10 0.83 2.65; H 1.36 0.69 3.70; C 1.84 0.21 1.54; H 2.48 -0.67 1.64; C 1.83 1.08 0.43; H 2.49 1.04 -0.44; C 0.93 2.17 0.77; H 0.68 3.00 0.10; C 0.32 0.14 -2.13; H 0.96 0.86 -2.64; C 0.69 -1.15 -1.63; H 1.67 -1.62 -1.68; C -0.49 -1.72 -1.06; H -0.64 -2.70 -0.63; N -1.56 -0.83 -1.21; C -1.07 0.29 -1.82; H -1.71 1.14 -2.02; O -2.85 1.44 1.55; H -3.77 1.71 1.61; Si -2.56 -0.14 1.93; O -0.96 -0.37 1.82; H -0.06 0.20 2.52; O -3.11 -0.36 3.46; H -3.28 -1.28 3.71; O -3.39 -1.16 0.96; H -3.02 -1.17 0.05"}], "lowest_complexes_found": [{"what": "the reactants' complex", "enthalpy_over_the_free_reactants_at_298_K_kJ_mol": {"ωB97M-V": -51.1, "PW6B95-D3(BJ)": -49.2, "PBE0-D3(BJ)": -53.7, "r²SCAN-D4": -52.8, "range": "4.5 kJ/mol, 9% of their mean size", "signs": "agree"}, "entropy_at_298_K_J_mol_K": -180.9, "parting": ["Ru–C 2.15 Å, order 0.53; summed over that group's 5 donor atoms, 2.57", "H–O 0.97 Å, order 0.90"], "forming": ["Ru–O 3.66 Å, order 0.00", "H–C 2.61 Å, order 0.00"], "charge_on_the_first_reactants_atoms_e": 0.17}]}], "rates": {"°C": [100, 200, 300, 400], "log10_rate_constant_cm3_per_molecule_and_s": {"ωB97M-V": [-41.4, -35.8, -32.3, -29.9], "PW6B95-D3(BJ)": [-41.6, -35.9, -32.4, -29.9], "PBE0-D3(BJ)": [-41.8, -34.9, -31.0, -28.7], "r²SCAN-D4": [-39.7, -33.2, -29.2, -26.9], "range": [2.1, 2.7, 3.2, 3.0]}, "ωB97M-V_log10_chance_per_collision": [-31.8, -26.2, -22.8, -20.4], "ωB97M-V_limited_at_300_°C_by": "a saddle", "ωB97M-V_tunnelling_factor_at_the_highest_saddle": [1.0, 1.0, 1.0, 1.0]}, "doubts": ["Some of these results are doubtful; see the notes after them."], "notes_on_the_results": {"doubts": ["In the product the new group has bent back and binds the metal again (Ru–O 2.19 Å, order 0.25), which lowers its enthalpy and entropy. A surface may not allow that, unless it's by a neighbouring group of the site itself."]}, "run_times": ["search over shapes, conformers and spins, with the learned potential OrbMol-v2 (26 atoms): 200 s on 16 vCPUs (AMD EPYC).", "ωB97X-D3(BJ) relaxations and vibrations, and single points in four functionals, in PySCF, 2 runs (9 to 26 atoms): 128 to 8,035 s each on 8 vCPUs (AMD EPYC).", "search over shapes, conformers and spins, with the learned potential OrbMol-v2, 3 runs (9 to 18 atoms): 23 to 240 s each on 4 vCPUs (AMD EPYC, Intel Xeon).", "ωB97X-D3(BJ) relaxations and vibrations, and single points in four functionals, in PySCF (18 atoms): 2,953 s on 16 vCPUs (AMD EPYC).", "ωB97X-D3(BJ) relaxations and vibrations, and single points in four functionals, in PySCF (17 atoms): 633 s on 4 vCPUs (AMD EPYC).", "search for a reaction's path, with the learned potential OrbMol-v2, 2 runs (35 atoms): 1,756 to 2,446 s each on 16 vCPUs (AMD EPYC, Intel Xeon).", "ωB97X-D3(BJ) saddle search and vibrations, and single points in four functionals, in PySCF (35 atoms): 6,875 s on 32 vCPUs (AMD EPYC).", "ωB97X-D3(BJ) relaxation of a complex, its vibrations, and single points in four functionals, in PySCF (35 atoms): 7,450 s on 32 vCPUs (AMD EPYC)."]}